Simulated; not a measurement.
{"material": "P2₁3 CoSi(100) on Fm-3m PbSe(100)", "family": "metals on semiconductors and insulators", "design": {"substrate": "PbSe", "film": "CoSi", "fit": 1}, "method": "One abrupt interface between two stoichiometric slabs in vacuum, at 0 K, with the film strained to the substrate. Indices are on the axes of each space group's standard setting. Each crystal was relaxed beforehand in r²SCAN+rVV10 in VASP. The learned potential PET-MAD ranked its faces and endings, and with D3 chose the arrangement, and but for magnetic metals and some other magnets set the film's thinning and inner displacements and each slab's far face, which DFT holds as they are. r²SCAN+rVV10 in our DFT code (PAW, 480 eV, dipole correction) relaxed up to 6 Å on each side of the interface, and the same atoms of each slab alone, for up to three pairs of endings. The values are those of the pair with the highest work of separation less the cost of its two cuts, which is the potential's less what the bare slabs gain in DFT. Band edges are those of the unstrained bulk crystals in HSE06, plus any spin–orbit shift, lined up by the atoms' potentials in each slab's middle, and followed to the interface along any field there. The spin–orbit shifts of PbSe are HSE06's own, on that build. They're how far the whole zone's edges move, against the mean potential, when the coupling is turned on.", "check_against_measurements": {"summary": "The barriers were compared with published measurements on 249 pairs, whatever face was measured and with a pair's two barriers related by its measured gap, and were 0.45 eV off for electrons and 0.53 for holes (root mean square), with the largest misses on wide gaps. Their differences between two substrates under one metal beat predicting none, though for electrons only narrowly without the gaps of over 5 eV, but those between two metals on one substrate didn't: they were 0.44 eV off against 0.38, though 70% of those measured at 0.2 eV or more had the right sign. The works were compared with those of 62 pairs, mostly from liquid drops on ceramics or glass and then raised by 28% (the median by which the solid metals' calculated surface energies exceed their liquids' measured surface tensions), and were 0.76 J/m² too high on average, most of all on nitrides, SiC and diamond, and their differences were worse than predicting none (1.04 against 0.54 J/m²). The dipole is unchecked. Where two metals' barriers were calculated to differ by 0.65 eV or more, the measured difference was typically a third of that, so a ranking of metals is the calculation's, and may not hold in real contacts. The 25 electron barriers that were calculated at 0.6 eV or less, with 1.5 eV or more for holes, were 0.5 eV too low on average. About a fifth of the library was added after this comparison: most of its magnets, ordered alloys and semimetals, every crystal of over 24 atoms, and those with Pr, Nd or a noble gas. Eleven electron barriers with those metals, seven of them Cr's, were then 0.77 eV off, or 0.43 without Cr on BN, which was 2.2 eV too low. Three more were stopped unfinished.", "properties": {"electron barrier": {"bar": "missed, with an error in a change of substrate of 0.63 eV, against a bar of 0.40 and 1.31 for predicting no change", "least_change_taken_as_resolved": "0.65 eV"}, "hole barrier": {"bar": "missed, with an error in a change of substrate of 0.80 eV, against a bar of 0.40 and 1.71 for predicting no change", "least_change_taken_as_resolved": "0.8 eV"}}, "failed": {"a barrier's change between two metals on one substrate": "an error of 0.44 eV, against a bar of 0.40 and 0.38 for predicting no change", "work of separation": "an error in a change of 1.04 J/m², against a bar of 0.45 and 0.54 for predicting no change"}}, "known_limit": "Against measurements of liquid metals on crystals with a gap, this method's works of separation did worse than predicting no change. They are those of ideal, clean faces, and can be many times the measured ones, above all on diamond, SiC and nitrides. Our DFT code often warns that a k-mesh, which is shifted off Γ, lacks the crystal's symmetry. For 107 bulk crystals with that warning, the HSE06 gaps were within 0.1 eV of VASP's. Its effect on the slabs is untested.", "warnings": ["Nothing tests how far the two crystals would react in time, or whether this interface could be grown. Other faces, endings or oxygen contents can give very different values."], "caution": "Some of these results are doubtful; see the notes after them.", "substrate": {"formula": "PbSe", "space_group": "Fm-3m", "lattice_lengths_A": [6.145, 6.145, 6.145], "face": "(100)", "cells_in_the_ending": 1, "outer_planes_before_relaxing": "PbSe, PbSe at 3.1 Å", "on_the_relaxed_bare_face": "each element's outermost atom lies at a depth of 0.0 Å for Se and 0.0 Å for Pb", "hse06_gap_eV": 0.15, "r2scan_rvv10_gap_without_spin_orbit_coupling_eV": 0.57, "spin_orbit_coupling_included": true, "bare_ionisation_energy_eV": 4.46, "bare_electron_affinity_eV": 4.3}, "film": {"formula": "CoSi", "space_group": "P2_13", "lattice_lengths_A": [4.376, 4.376, 4.376], "face": "(100)", "cells_in_the_ending": 1, "outer_planes_before_relaxing": "CoSi, CoSi at 0.9 Å, CoSi at 2.2 Å", "on_the_relaxed_bare_face": "each element's outermost atom lies at a depth of 0.0 Å for Si and 0.0 Å for Co", "note": "The lattice lengths are the unstrained crystal's, and the bare levels the strained film's.", "bare_work_function_eV": 4.6}, "fit": "1 cell of CoSi(100) on 1 of PbSe(100), with [001] along [011], in 18.9 Å² and 40 atoms; the film is strained by −0.7% and −0.7% in the plane and +0.8% along its normal", "values": {"electron_barrier_eV": null, "hole_barrier_eV": null, "work_of_separation_J_per_m2": 1.39, "shortest_distance_across_A": 2.43, "interface_dipole_eV": null}, "standard_errors": {"electron_barrier_eV": null, "hole_barrier_eV": null, "interface_dipole_eV": null}, "definitions": {"electron_barrier_eV": "The substrate's conduction edge less the Fermi level.", "hole_barrier_eV": "The Fermi level less the substrate's valence edge.", "work_of_separation_J_per_m2": "The energy to part the interface into two relaxed slabs, with the film still strained.", "shortest_distance_across_A": "The shortest distance between an atom of the substrate and one of the film.", "interface_dipole_eV": "How far joining raises the film's levels against the substrate's, from where a common vacuum level puts them.", "standard_errors": "Rough allowances for tied endings, a field in a slab, charge in r²SCAN's bands or a semimetal's gap on the k-mesh. They aren't statistical, and leave out the method's own error."}, "search": ["the learned potential PET-MAD, with D3's dispersion, relaxed 32 placings, and has a work of separation of 1.53 J/m² for this one", "PbSe ends, before relaxing and in one cell of its face, in PbSe, PbSe at 3.1 Å", "CoSi ends, before relaxing and in one cell of its face, in CoSi, CoSi at 0.9 Å, CoSi at 2.2 Å", "CoSi is chiral, and the search may have laid it in either hand"], "other_endings": [], "bonding": "shortest distance across 2.43 Å (Co–Se, the film's atom first); contacts within 1.17 times their covalent radii and 0.7 Å of both atoms' shortest: Co–Se 5.3 per nm² at 2.43 Å, Co–Pb 10.6 per nm² at 2.95–3.12 Å", "structure": {"cell_A": [[4.345, 0.0, 0.0], [0.0, 4.345, 0.0], [0.0, 0.0, 50.4]], "symbols": "Pb Se Pb Se Pb Se Pb Se Pb Se Pb Se Pb Se Pb Se Co Si Si Co Co Si Si Co Co Si Si Co Co Si Si Co Co Si Si Co Co Si Si Co", "substrate_atoms": 16, "positions_from_the_learned_potential_A": [[2.17, 2.17, 7.45], [4.34, 4.34, 7.43], [4.34, 4.34, 10.33], [2.17, 2.17, 10.34], [2.17, 2.17, 13.54], [0.0, 0.0, 13.54], [0.0, 0.0, 16.61], [2.17, 2.17, 16.61], [2.17, 2.17, 19.68], [0.0, 0.0, 19.68], [0.0, 0.0, 22.76], [2.17, 2.17, 22.76], [2.14, 2.18, 25.77], [0.01, 4.34, 25.74], [0.13, 4.03, 29.07], [2.16, 1.86, 28.95], [3.77, 1.58, 42.9], [0.23, 3.75, 42.97], [1.59, 1.64, 42.32], [2.44, 3.77, 42.08], [0.31, 0.33, 40.8], [3.78, 2.46, 40.81], [2.43, 0.3, 39.99], [1.55, 2.51, 39.91], [3.73, 1.6, 38.65], [0.25, 3.82, 38.61], [1.61, 1.65, 37.8], [2.48, 3.77, 37.75], [0.31, 0.34, 36.46], [3.79, 2.46, 36.41], [2.43, 0.29, 35.6], [1.57, 2.51, 35.56], [3.74, 1.6, 34.29], [0.26, 3.81, 34.23], [1.61, 1.66, 33.4], [2.48, 3.77, 33.39], [0.29, 0.36, 32.11], [3.81, 2.48, 31.96], [2.45, 0.4, 31.3], [1.64, 2.59, 31.19]], "relaxed_positions_A": [[2.17, 2.17, 7.45], [4.34, 4.34, 7.43], [4.34, 4.34, 10.33], [2.17, 2.17, 10.34], [2.17, 2.17, 13.54], [0.0, 0.0, 13.54], [0.0, 0.0, 16.61], [2.17, 2.17, 16.61], [2.17, 2.17, 19.68], [0.0, 0.0, 19.68], [0.0, 0.0, 22.76], [2.17, 2.17, 22.76], [2.14, 2.15, 25.74], [-0.02, 4.34, 25.76], [0.17, 4.01, 29.04], [2.22, 1.85, 28.93], [3.77, 1.59, 42.92], [0.23, 3.75, 42.99], [1.59, 1.64, 42.34], [2.44, 3.78, 42.1], [0.31, 0.33, 40.82], [3.78, 2.46, 40.83], [2.43, 0.3, 40.01], [1.55, 2.51, 39.93], [3.73, 1.61, 38.67], [0.25, 3.83, 38.63], [1.61, 1.65, 37.82], [2.48, 3.78, 37.77], [0.31, 0.34, 36.48], [3.79, 2.47, 36.43], [2.43, 0.3, 35.62], [1.57, 2.51, 35.57], [3.74, 1.61, 34.27], [0.26, 3.83, 34.24], [1.61, 1.67, 33.41], [2.48, 3.79, 33.37], [0.3, 0.36, 32.08], [3.83, 2.49, 31.96], [2.46, 0.42, 31.29], [1.66, 2.61, 31.17]], "largest_force_eV_per_A": 0.012}, "notes_on_the_results": {"warnings": ["Spin–orbit coupling may close or invert PbSe's gap, so its edges may be out by a few tenths of an eV.", "The comparison with measurements had no search of the whole zone, and took every spin–orbit shift from r²SCAN, so it doesn't test how the edges of PbSe are found here."], "why_null": "Values of electron_barrier_eV, hole_barrier_eV and interface_dipole_eV that aren't known to be sound are left out."}, "run_times": ["structure search with the learned potential PET-MAD and D3 (40 atoms): 125 s on 16 vCPUs (AMD EPYC).", "r²SCAN+rVV10 potentials and edges of a bulk crystal in our DFT code (2 atoms): 4 s on 16 vCPUs (AMD EPYC).", "HSE06 band edges of a bulk crystal in our DFT code (2 atoms): 6 s on 16 vCPUs (AMD EPYC).", "r²SCAN+rVV10 relaxation of a slab in our DFT code, 3 runs (16 to 40 atoms): 42 to 80 s each on 16 vCPUs (AMD EPYC, Intel Xeon).", "r²SCAN+rVV10 single point of a slab in our DFT code, 3 runs (16 to 40 atoms): 17 to 72 s each on 16 vCPUs (AMD EPYC, Intel Xeon).", "HSE06 band edges of PbSe, at listed points and over the zone, in our DFT code (2 atoms): 9 s on 16 vCPUs (Intel Xeon).", "HSE06 band edges of PbSe over the zone, without and with spin–orbit coupling, each started from r²SCAN, in our DFT code (2 atoms): 41 s on 16 vCPUs (Intel Xeon)."]}